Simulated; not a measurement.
{"formula": "Hg3ZrS2F6", "space_group": "P-3m1", "property": "Bader charges", "method": {"name": "r²SCAN, with Bader's analysis of the density", "program": "our DFT code", "known_error": "In our tests on over 100 crystals, our DFT code's and VASP's mean charges of an element differed by 0.01 e in the median, and by about 0.3 e at most, in perchlorates, where our DFT code's match a calculation with all the electrons."}, "notes": ["A Bader charge is not an oxidation state: in a salt it's usually smaller, and in an alloy it also counts how the atoms share the space.", "Our own script averages the atoms' charges, and gives any maximum of the density on a bond between two like atoms of a non-metal or metalloid to those atoms.", "The values leave out spin–orbit coupling.", "The remaining notes are on the crystal's structure and ground state.", "The gap of a halide in r²SCAN is typically 25 to 35% too narrow, by our tests."], "structure": {"cell": {"a": 7.203, "c": 5.077}, "sites": [["Hg", "3e", 0.5, 0, 0], ["Zr", "1b", 0, 0, 0.5], ["S", "2d", "1/3", "2/3", 0.2312], ["F", "6i", 0.1335, 0.8665, 0.7249]], "relaxed_in": "r²SCAN", "starting_structure": "a guess, made by putting other elements into another crystal's structure, and relaxing or resizing it with learned potentials"}, "values": {"mean_charges_e": {"Hg": 0.83, "Zr": 2.88, "S": -0.37, "F": -0.77}, "mean_basin_volumes_Å3": {"Hg": 23.0, "Zr": 9.9, "S": 26.9, "F": 15.9}}, "ground_state": {"method": "r²SCAN", "program": "our DFT code", "energy_above_hull_meV_per_atom": 0, "magnetic_order": "none"}, "run_times": {"this_property": ["Our DFT code, r²SCAN single point with Bader charges (12 atoms, 200 k-points): 24 s on 4 vCPUs (Intel Xeon)."]}}